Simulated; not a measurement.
{"formula": "Ca2CmSbO6", "space_group": "Pc", "property": "magnetic ground state among collinear orders", "method": {"name": "r²SCAN", "program": "dft", "known_error": "On compounds of Ce, Yb and the actinides in our tests, it told rightly whether a magnet has a net moment or is an antiferromagnet in 29 of 41, and gave moments to 30 of 43 that have no magnetic order."}, "notes": ["The moments are spins alone, and a site's is that within a sphere whose radius is about 0.4 of its atom's shortest bond.", "The values with spin–orbit coupling rest on a further run, with no atom moved and the spins started along c. All the others leave it out.", "Nearly all the compounds of Cm from which the hull is built are copies of like elements' compounds, so a missing competing phase is likelier than usual.", "The gap in r²SCAN is typically 20 to 30% too narrow, by our tests.", "With spin–orbit coupling a gap in r²SCAN is usually too narrow, so it needn't be nearer the real one than the gap without."], "caution": "Some of these results are doubtful; see the notes after them.", "structure": {"cell": {"a": 5.604, "b": 5.873, "c": 9.849, "beta": 124.44}, "sites": [["Ca", "2a", 0, 0.1963, 0], ["Ca", "2a", 0.2313, 0.2462, 0.7479], ["Cm", "2a", 0.4589, 0.309, 0.4937], ["Sb", "2a", 0.7312, 0.2475, 0.247], ["O", "2a", 0.0779, 0.0717, 0.3045], ["O", "2a", 0.3923, 0.4305, 0.1942], ["O", "2a", 0.4946, 0.0374, 0.6771], ["O", "2a", 0.6198, 0.3042, 0.0186], ["O", "2a", 0.8355, 0.1931, 0.4757], ["O", "2a", 0.9812, 0.4734, 0.8197]], "relaxed_in": "r²SCAN", "starting_structure": "a guess, made by putting other elements into another crystal's structure, with its cell estimated from like compounds, by learned potentials and a fit to DFT's volumes"}, "values": {"magnetic_order": "ferromagnetic", "kind_of_order_is_decided_in_this_method": false, "net_moment_μB_per_formula_unit": 7.0, "magnetisation_T": 0.61, "site_moments_μB": {"Cm": 6.38}, "with_spin_orbit": {"sizes_of_spin_moments_μB": {"Cm": 6.2}, "net_spin_moment_μB_per_formula_unit": 6.84}, "without_it_on_the_same_k_points": {"sizes_of_spin_moments_μB": {"Cm": 6.38}, "net_spin_moment_μB_per_formula_unit": 7.0}, "list_of_orders": [{"order": "spins opposed in all of the Cm–Cm pairs at 5.41 Å, none at 5.43 Å and all at 5.87 Å", "energy_meV_per_magnetic_atom": -0.2}, {"order": "spins opposed in none of the Cm–Cm pairs at 5.41 Å, all at 5.43 Å and all at 5.87 Å", "energy_meV_per_magnetic_atom": -0.2}, {"order": "spins opposed in half of the Cm–Cm pairs at 5.41 Å, half at 5.43 Å and all at 5.87 Å", "energy_meV_per_magnetic_atom": -0.2}, {"order": "spins opposed in none of the Cm–Cm pairs at 5.41 Å, none at 5.43 Å and all at 5.87 Å", "energy_meV_per_magnetic_atom": -0.2}, {"order": "spins opposed in all of the Cm–Cm pairs at 5.41 Å, all at 5.43 Å and none at 5.87 Å", "energy_meV_per_magnetic_atom": -0.1}, {"order": "parallel spins", "energy_meV_per_magnetic_atom": 0}]}, "ground_state": {"method": "r²SCAN", "program": "dft", "energy_above_hull_meV_per_atom": 0}, "notes_on_the_results": {"notes": ["By their coarse meshes of k-points, the list's energies can be several meV off.", "The lowest orders that were compared lie within 1 meV per magnetic atom of each other, so in this method the crystal would order only below about 10 K, if at all, unless other pairs of spins couple more strongly.", "The magnetic order is undecided, since the lowest states are too close to rank with confidence. One of them has opposed spins and no net moment, and the values are for another. The pairs that O bridges at over 140° are Cm–O–Cm at 5.41 Å (156°) and 5.43 Å (152°).", "No state is clearly lower than this one, of those found from 12 collinear starts. The list's distances and energies, per Cm, are from rougher runs with fewer k-points, on the structure relaxed from parallel spins. With the two compared states relaxed and with the full k-points, the lowest of them lies 0.1 meV per Cm below this state, which is too little to count. The gap depends on the order: in r²SCAN and on the same k-points, another state, with opposed spins and no net moment, has a gap that is 0.12 eV wider. The list leaves out further states, from −0.2 up."]}}